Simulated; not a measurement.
{"formula": "SrGaPO", "space_group": "P6_3mc", "property": "lattice thermal conductivity", "of": {"temperature_K": 600}, "method": {"name": "the phonons' Boltzmann equation with three-phonon, four-phonon and isotope scattering, and wave-like tunnelling between branches, on forces from r²SCAN", "program": "The DFT code, phono3py 4.13 and FourPhonon 1.3, with our own scripts for the force constants", "known_error": "In our test of r²SCAN near 300 K on 44 crystals that are bonded in three dimensions, it lay typically 13% above single crystals' measured values and 50% above polycrystals', and one in ten was off by a factor of 2."}, "notes": ["The crystal is taken as perfectly ordered, and any mixing of its elements on one kind of site, as in a solid solution, would usually lower the conductivity, and greatly if their masses differ widely.", "The conductivity is a mean over directions, for the perfect lattice as it is at 0 K, whether or not that survives to this temperature.", "The force constants were fitted to the forces in 108 randomly displaced supercells, with Born charges found by perturbation theory with r²SCAN.", "The strongest bonds set the cubic forces' share, which says little of a loosely held atom.", "The carriers' medians are weighted by the heat that each mode carries, and that of the free path needn't be the product of the other two. These medians follow whichever modes still carry the heat, so more scattering can raise them.", "Branches are counted from the lowest at each wavevector.", "The phonons' mesh has 1,445 wavevectors, and a listed mode's share of the heat is that of all its equivalent wavevectors together. The modes nearest Γ also stand for the longer waves that the mesh misses, so their shares, and those of the lowest frequencies, depend on the mesh. The four-phonon rates are sampled at random, so the lifetime and share of a mode that is scattered mostly that way can be far off.", "Tunnelling between branches is in the conductivity, and is left out of the shares of the heat and of the medians.", "The grains' walls are taken to scatter every phonon. The values by axis within one grain include tunnelling.", "Wavevectors q are in the reciprocal axes of the conventional cell.", "The remaining notes are on the crystal's structure and ground state.", "The gap in r²SCAN is typically 20 to 30% too narrow, by our tests."], "values": {"conductivity_W_per_m_K": 4.9, "conductivity_by_axis_W_per_m_K": {"a": 5.7, "b": 5.7, "c": 3.4}, "isotopically_pure_conductivity_W_per_m_K": 5.0, "conductivity_in_100_nm_grains_W_per_m_K": 3.5, "conductivity_by_axis_within_one_100_nm_grain_W_per_m_K": {"a": 4.2, "b": 4.2, "c": 2.1}, "frequency_below_which_heat_is_carried_in_100_nm_grains_cm-1": {"50%": 93, "90%": 173}, "percent_of_heat_by_the_lowest_three_branches_in_100_nm_grains": 44, "lattice_thermal_diffusivity_mm2_per_s": 2.4, "isochoric_heat_capacity_MJ_per_m3_K": 2.04, "heat_carriers": {"median_free_path_nm": 16, "median_speed_km_per_s": 2.7, "median_lifetime_ps": 6.3, "percent_of_heat_capacity_that_carries_half_the_heat": 2.1}, "frequency_below_which_heat_is_carried_cm-1": {"50%": 70, "90%": 156}, "percent_of_heat_by_frequency_cm-1": {"0 to 20": 8, "20 to 40": 22, "40 to 60": 13, "60 to 80": 13, "80 to 100": 11, "100 to 120": 11, "120 to 140": 8, "140 to 160": 5, "160 to 180": 3, "180 to 200": 2, "over 200": 5}, "percent_of_heat_by_branch": {"1": 17, "2": 17, "3": 22, "4": 8, "5": 8, "6": 4, "7 to 24": 23}, "modes_that_carry_the_most_heat": [{"branch": 1, "at": "q = (1/17, 0, 1/5)", "equivalent_wavevectors": 12, "frequency_cm-1": 24, "speed_km_per_s": 3.0, "lifetime_ps": 90, "percent_of_heat": 5.6}, {"branch": 2, "at": "q = (1/17, 0, 0)", "equivalent_wavevectors": 6, "frequency_cm-1": 18, "speed_km_per_s": 3.1, "lifetime_ps": 140, "percent_of_heat": 5.2}, {"branch": 3, "at": "q = (1/17, 0, 0)", "equivalent_wavevectors": 6, "frequency_cm-1": 33, "speed_km_per_s": 5.6, "lifetime_ps": 41, "percent_of_heat": 5.1}, {"branch": 3, "at": "q = (0, 0, 1/5)", "equivalent_wavevectors": 2, "frequency_cm-1": 28, "speed_km_per_s": 4.9, "lifetime_ps": 74, "percent_of_heat": 2.6}, {"branch": 3, "at": "q = (1/17, 0, 1/5)", "equivalent_wavevectors": 12, "frequency_cm-1": 43, "speed_km_per_s": 5.3, "lifetime_ps": 11, "percent_of_heat": 2.2}, {"branch": 2, "at": "q = (1/17, 0, 1/5)", "equivalent_wavevectors": 12, "frequency_cm-1": 25, "speed_km_per_s": 3.0, "lifetime_ps": 34, "percent_of_heat": 2.1}, {"branch": 1, "at": "q = (1/17, 0, 0)", "equivalent_wavevectors": 6, "frequency_cm-1": 17, "speed_km_per_s": 3.1, "lifetime_ps": 40, "percent_of_heat": 1.6}, {"branch": 3, "at": "q = (1/17, 1/17, 0)", "equivalent_wavevectors": 6, "frequency_cm-1": 56, "speed_km_per_s": 5.2, "lifetime_ps": 17, "percent_of_heat": 1.4}], "heat_capacity_weighted_anharmonic_linewidth_percent_of_frequency": 2.3, "cubic_forces_at_classical_thermal_displacements_percent_of_harmonic": 27, "four_phonon_percent_of_heat_carrying_phonons_scattering": 16, "tunnelling_percent_of_conductivity": 2}, "structure": {"cell": {"a": 3.932, "c": 11.705}, "sites": [["Sr", "2b", "1/3", "2/3", 0], ["Ga", "2a", 0, 0, 0.2289], ["P", "2b", "1/3", "2/3", 0.2979], ["O", "2a", 0, 0, 0.0703]], "relaxed_in": "r²SCAN", "starting_structure": "a guess, made by putting other elements into another crystal's structure, and relaxing or resizing it with learned potentials"}, "ground_state": {"method": "r²SCAN", "program": "dft", "energy_above_hull_meV_per_atom": 0, "magnetic_order": "none"}, "notes_on_the_results": {"notes": ["The conductivity would be 22% higher without four-phonon scattering, and 3% lower in the relaxation-time approximation.", "Our own correction for the longest sound waves, which phono3py's mesh samples poorly, gives 10% of the conductivity.", "By the fitted force constants, the lowest optical mode at Γ is 65 cm⁻¹, moving the atoms mostly perpendicular to c, with 48% of its kinetic energy on Sr, 33% on Ga and 11% on P; and the lowest mode of the waves that double the cell, at A, is 41 cm⁻¹, moving the atoms mostly perpendicular to c, with 44% of its kinetic energy on Sr, 34% on Ga and 14% on P. A mode can be low because its atoms are heavy, so these shares needn't show which atom is held most loosely.", "A separate calculation of its harmonic spectrum, by frozen waves, found no imaginary mode at its own wavevectors."]}, "run_times": {"this_property": ["Drawing of randomly displaced supercells: 1 s on 4 vCPUs (Intel Xeon).", "r²SCAN single point, 110 runs: from 7 s (24 atoms, 4 k-points) to 17 s (32 atoms, 8 k-points) on 4 vCPUs (AMD EPYC), summing to 23 min.", "r²SCAN single point, 2 runs (40 atoms, 10 k-points): 7 to 11 s each on 16 vCPUs (AMD EPYC).", "r²SCAN DFPT permittivity and Born charges with their ground state (8 atoms, 147 k-points, 980-point k-mesh for the density and further k-points of its own for the field's response): 45 s on 16 vCPUs (AMD EPYC).", "phono3py and FourPhonon, phonon Boltzmann transport with three-phonon scattering and randomly sampled four-phonon processes, after a fit of force constants to given forces (8 atoms, 1,445 three-phonon q-points): 2.8 min on 16 vCPUs (Intel Xeon).", "Together these used 2.6 vCPU-hours."]}}